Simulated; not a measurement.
{"title": "I dissolved in ε-TaN, between its sites and at its vacancies", "series": ["I in conducting nitrides, at vacancies", "I in conducting nitrides, between the sites", "Light impurities in ε-TaN, at N vacancies", "Light impurities in ε-TaN, at Ta vacancies", "Light impurities in ε-TaN, between the sites"], "method": "Plane-wave PAW DFT in VASP 6.6.1, in a neutral periodic cell of the ideal crystal, of fixed size, with no spin–orbit coupling. The supercells have no spin, though PBEsol tested the guest's main structures for a moment. The learned potentials PET-OMat-S 1.0 and PET-MAD-S 1.6 proposed structures and shaped the optimiser's steps, and give none of the values. r²SCAN relaxed them with quicker settings: a coarse 2×2×2 k-mesh, a smearing of 0.2 eV, a cutoff of 400 eV, and softer PAW datasets, some with fewer semicore shells. Those also gave the guest's force constants, by central differences with the host held still. Its final energies are single points at 500 eV, with the recommended or harder datasets, on a 6×6×5 mesh in the coarse mesh's density (Harris's energy), extrapolated from a smearing of 0.1 eV to none. For those each structure was given any symmetry that it had within 0.1 Å, and stretched to those datasets' lattice, which was relaxed at 800 eV. r²SCAN+rVV10, PBEsol and RPBE gave single points at those structures on the coarse mesh, stretched to each one's own lattice (for r²SCAN+rVV10 only to first order, by the pressure), and take r²SCAN's correction for the mesh and its force constants. Each relaxed its own gases and elements.", "search": "Each potential relaxed the guest from starts all over the crystal and within 2.8 Å of each vacancy, and shook the lowest forms. Forms with a neighbour of another element in the vacancy, and the guest at that neighbour's site, were also sought. r²SCAN screened the unlike low ones by single points, and relaxed the likeliest. A lower form can be missed, and the guest meets no other defect or guest. Twenty random cases were searched again, harder and from another seed but with the same potentials. They gave no lower interstitial, and one trap that was 0.04 eV lower. ", "definitions": "A solution energy is that of putting one guest atom in the crystal, in the lowest form found, and is positive where that costs energy. It's static unless it has the zero-point energies, of the guest and the gas alone. At a vacancy the guest may take the empty site or lie beside it, and the removed atom joins its own pure element (N₂ gas; body-centred cubic Ta), so those energies are lower in a crystal that is poor in that element, and the sites are not for one equilibrium. A binding energy is that gained when an interstitial guest meets a vacancy that is already there. A solubility is the guests per host atom in equilibrium with 1 bar of each named gas, for an ideal gas and guests that don't meet. Above about −2 it only says how far the guest's activity must fall for the solution to be dilute, and any compound that the guest forms with the host would cap it. Values at a temperature count the guest's own harmonic vibrations and its equivalent places, but not the host's vibrations, expansion, melting or changes of phase, which can be worth a decade or two. A relaxation volume is the defect's swelling of the crystal at a fixed shape: the rise in the cell's pressure times its volume, over the bulk modulus for an even scaling of the perfect crystal. A free crystal's can differ much where the crystal is anisotropic or its atoms shift under pressure, and a small one even in sign. The strain energy is roughly what the even swelling would release, and hasn't been taken off.", "known_errors": "We found no sound measurement for this sort of guest and host, so these values are unchecked. In tests, a still finer mesh moved solution and binding energies by up to 0.07 eV (6%) in eight cases, harder datasets at 600 eV by up to 0.04 eV (1%) in six, and a self-consistent density moved five solution energies by up to 0.03 eV (1%). Seventeen metals' vacancies were within 3% of a second program's. The fine mesh's own correction can be 0.6 eV (20 to 60%), so the other methods, which borrow it, aren't wholly independent. The cell's size wasn't tested. Relaxation volumes come from the coarse mesh, and were up to 12% off for five interstitials, and probably about 20% for copper's vacancy, though one doubtful test gave 50%.", "doubts": ["Some of these results are doubtful; see the notes after them."], "host": {"name": "ε-TaN", "structure": "the hexagonal ε phase", "space_group": "P-62m (189)", "r²SCAN lattice constants, Å": [5.209, 5.209, 2.912], "r²SCAN bulk modulus, under a uniform stretch with no relaxation, GPa": 334, "supercell": "96 sites, about 10 Å or more from their images", "formation energy, eV per atom": {"r²SCAN": -1.33, "r²SCAN+rVV10": -1.4, "PBEsol": -1.34, "RPBE": -0.98}, "r²SCAN mean Bader charges, e": {"Ta": 1.67, "N": -1.67}}, "forms": {"as an interstitial": {"solution energy, eV": {"from I₂ gas": {"static": {"r²SCAN": 12.83, "r²SCAN+rVV10": 12.65, "PBEsol": 11.95, "RPBE": 12.31}, "with zero-point energies": {"r²SCAN": 12.87, "r²SCAN+rVV10": 12.69, "PBEsol": 11.99, "RPBE": 12.35}}, "from HI, leaving H₂": {"static": {"r²SCAN": 12.91, "r²SCAN+rVV10": 12.72, "PBEsol": 12.04, "RPBE": 12.35}, "with zero-point energies": {"r²SCAN": 12.95, "r²SCAN+rVV10": 12.75, "PBEsol": 12.07, "RPBE": 12.39}}}, "agreement": "r²SCAN, r²SCAN+rVV10, PBEsol and RPBE put the static solution energy from I₂ gas from 11.95 to 12.83 eV, a spread of 7% of r²SCAN's value.", "log₁₀ of the solubility in this form": {"under I₂": {"100 °C": {"r²SCAN": -179.2, "r²SCAN+rVV10": -176.7, "PBEsol": -167.4, "RPBE": -172.2}, "400 °C": {"r²SCAN": -101.6, "r²SCAN+rVV10": -100.3, "PBEsol": -95.2, "RPBE": -97.8}, "800 °C": {"r²SCAN": -65.6, "r²SCAN+rVV10": -64.8, "PBEsol": -61.6, "RPBE": -63.3}}, "under HI and H₂": {"100 °C": {"r²SCAN": -180.9, "r²SCAN+rVV10": -178.2, "PBEsol": -169.2, "RPBE": -173.4}, "400 °C": {"r²SCAN": -102.8, "r²SCAN+rVV10": -101.3, "PBEsol": -96.4, "RPBE": -98.7}, "800 °C": {"r²SCAN": -66.5, "r²SCAN+rVV10": -65.6, "PBEsol": -62.5, "RPBE": -64.0}}}, "r²SCAN's lowest form": {"form": "The guest is on a site of N, 0.59 Å from its centre. Site with no atom of its own within 0.7 Å: Ta (1.5 Å from the guest). An atom of Ta (2.4 Å from the guest) lies off the sites, or shares one. An atom of N (2.7 Å from the guest) lies off the sites, or shares one.", "guest's nearest atoms' distances, Å": {"Ta": [2.42, 2.56, 2.56, 2.62, 2.62], "N": [2.7, 2.81, 2.81, 2.97, 3.06]}, "guest's Bader charge, e": -0.63, "guest's Bader volume, Å³": 20.3, "quanta of the guest's vibrations, meV": [24, 29, 36], "relaxation volume, Å³": 28.0, "strain energy of the fixed cell, eV": 0.74}, "other low forms": [{"static energy over that form, eV": {"r²SCAN": 0.03, "r²SCAN+rVV10": 0.03, "PBEsol": 0.14, "RPBE": 0.07}, "in r²SCAN": {"form": "The guest is on a site of N, 0.41 Å from its centre. Site with no atom of its own within 0.7 Å: Ta (1.6 Å from the guest). An atom of Ta (2.4 Å from the guest) lies off the sites, or shares one. An atom of N (2.6 Å from the guest) lies off the sites, or shares one.", "guest's nearest atoms' distances, Å": {"Ta": [2.38, 2.55, 2.55, 2.55, 2.55], "N": [2.63, 2.8, 2.8, 2.97, 3.0]}, "guest's Bader charge, e": -0.59, "guest's Bader volume, Å³": 19.6, "quanta of the guest's vibrations, meV": [28, 30, 37], "relaxation volume, Å³": 28.5, "strain energy of the fixed cell, eV": 0.77, "atoms around the guest (x y z from it, Å)": "Ta 1.19 -2.06 0.02; Ta 0.95 1.80 -1.54; Ta -2.04 0.07 -1.54; Ta 0.92 1.78 1.59; Ta -2.00 0.09 1.59; N -1.10 1.91 -1.42; N 2.45 1.37 0.03; N -2.41 -1.44 0.03; N -0.21 0.36 2.94; N -0.16 0.28 -2.98; N 0.32 3.19 0.09; N -2.92 1.32 0.09; Ta 0.84 -1.45 -2.93; Ta 0.82 -1.43 2.96; N 3.08 -1.46 0.02; N -0.27 -3.40 0.02"}}]}, "at the N vacancy": {"solution energy, with the making of the vacancy, eV": {"from I₂ gas": {"static": {"r²SCAN": 13.0, "r²SCAN+rVV10": 12.95, "PBEsol": 12.28, "RPBE": 12.02}, "with zero-point energies": {"r²SCAN": 13.04, "r²SCAN+rVV10": 12.99, "PBEsol": 12.32, "RPBE": 12.06}}, "from HI, leaving H₂": {"static": {"r²SCAN": 13.07, "r²SCAN+rVV10": 13.02, "PBEsol": 12.37, "RPBE": 12.06}, "with zero-point energies": {"r²SCAN": 13.11, "r²SCAN+rVV10": 13.06, "PBEsol": 12.4, "RPBE": 12.1}}}, "binding energy, eV": {"static": {"r²SCAN": 3.56, "r²SCAN+rVV10": 3.59, "PBEsol": 3.3, "RPBE": 3.16}, "with zero-point energies": {"r²SCAN": 3.56, "r²SCAN+rVV10": 3.58, "PBEsol": 3.3, "RPBE": 3.16}}, "log₁₀ of the vacancies per host atom that would trap half of the guests": {"100 °C": {"r²SCAN": -47.9, "r²SCAN+rVV10": -48.2, "PBEsol": -44.5, "RPBE": -42.5}, "400 °C": {"r²SCAN": -26.4, "r²SCAN+rVV10": -26.6, "PBEsol": -24.6, "RPBE": -23.5}, "800 °C": {"r²SCAN": -16.4, "r²SCAN+rVV10": -16.5, "PBEsol": -15.3, "RPBE": -14.6}}, "in r²SCAN": {"form": "The guest is on a site of N, 0.32 Å from its centre.", "guest's nearest atoms' distances, Å": {"Ta": [2.39, 2.52, 2.52, 2.52, 2.52], "N": [2.81, 2.81, 2.95, 2.95, 3.08, 3.08]}, "guest's Bader charge, e": -0.66, "guest's Bader volume, Å³": 19.8, "quanta of the guest's vibrations, meV": [29, 32, 36], "relaxation volume, Å³": 22.9, "strain energy of the fixed cell, eV": 0.5, "atoms around the guest (x y z from it, Å)": "Ta 1.19 -2.07 0.00; Ta -1.97 0.01 -1.57; Ta 0.98 1.71 -1.57; Ta -1.97 0.01 1.57; Ta 0.98 1.71 1.57; N -2.37 -1.51 0.00; N 2.49 1.29 0.00; N -0.16 0.28 -2.93; N -0.16 0.28 2.93; N -2.81 1.25 0.00; N 0.32 3.06 0.00; Ta 0.87 -1.50 -2.93; Ta 0.87 -1.50 2.93; N -0.22 -3.46 0.00; N 3.10 -1.54 0.00; Ta -1.74 3.01 0.00"}}}, "notes_on_the_results": {"doubts": ["The fixed cell holds 0.74 eV of strain with the lowest interstitial, and in a larger one its energy would probably be lower by half of that or more.", "The fixed cell holds 0.50 eV of strain with the guest at the N vacancy, and in a larger one its energy would probably be lower by half of that or more."]}, "run_times": ["a perfect crystal, relaxed in r²SCAN in VASP, 3 runs (1 to 6 atoms): 60 to 465 s each on 32 vCPUs (AMD EPYC).", "a perfect crystal, relaxed in PBEsol in VASP, 2 runs (1 to 6 atoms): 65 to 263 s each on 32 vCPUs (Intel Xeon).", "a perfect crystal, relaxed in RPBE in VASP, 2 runs (1 to 6 atoms): 53 to 246 s each on 32 vCPUs (AMD EPYC).", "a perfect crystal, relaxed in r²SCAN+rVV10 in VASP, 2 runs (1 to 6 atoms): 73 to 305 s each on 32 vCPUs (AMD EPYC).", "a reference gas, relaxed in r²SCAN in VASP, with its vibrations, 4 runs (2 atoms): 191 to 381 s each on 16 vCPUs (AMD EPYC, Intel Xeon).", "a reference gas, relaxed in PBEsol in VASP, with its vibrations, 4 runs (2 atoms): 65 to 195 s each on 16 vCPUs (AMD EPYC).", "a reference gas, relaxed in RPBE in VASP, with its vibrations, 4 runs (2 atoms): 65 to 185 s each on 16 vCPUs (AMD EPYC).", "a reference gas, relaxed in r²SCAN+rVV10 in VASP, with its vibrations, 4 runs (2 atoms): 435 to 1,448 s each on 16 vCPUs (AMD EPYC, Intel Xeon).", "single points in r²SCAN and r²SCAN+rVV10 in VASP, with Bader charges by critic2, and r²SCAN's levels on the fine mesh, 11 runs (95 to 97 atoms): 1,438 to 6,028 s each on 32 vCPUs (AMD EPYC, Intel Xeon).", "a PBEsol single point in VASP, on the coarse mesh, 11 runs (95 to 97 atoms): 300 to 545 s each on 16 vCPUs (AMD EPYC, Intel Xeon).", "a RPBE single point in VASP, on the coarse mesh, 11 runs (95 to 97 atoms): 397 to 754 s each on 16 vCPUs (AMD EPYC, Intel Xeon).", "a search for forms and paths with the learned potential PET-OMat-S 1.0, which only proposes structures (97 atoms): 2,982 s on 8 vCPUs (Intel Xeon).", "a search for forms and paths with the learned potential PET-MAD-S 1.6, which only proposes structures (97 atoms): 2,523 s on 8 vCPUs (AMD EPYC).", "the choice of the next runs, with any further paths from the learned potential PET-OMat-S 1.0, 18 runs: 3 to 345 s each on 4 vCPUs (AMD EPYC, Intel Xeon).", "a r²SCAN single point in VASP, to screen a proposed structure, 163 runs (95 to 97 atoms): 293 to 1,081 s each on 16 vCPUs (AMD EPYC, Intel Xeon).", "a r²SCAN relaxation in VASP, with the guest's force constants, 11 runs (96 to 97 atoms): 1,022 to 2,090 s each on 32 vCPUs (AMD EPYC, Intel Xeon).", "a r²SCAN search for a saddle in VASP, with the guest's force constants and a descent to its ends, 10 runs (97 atoms): 1,188 to 7,799 s each on 32 vCPUs (AMD EPYC, Intel Xeon).", "a r²SCAN search for a saddle in VASP, from an elastic band, with the guest's force constants and a descent to its ends, 2 runs (97 atoms): 9,742 to 11,552 s each on 32 vCPUs (AMD EPYC, Intel Xeon).", "PBEsol single points in VASP, with and without spin, 4 runs (96 to 97 atoms): 944 to 1,206 s each on 16 vCPUs (AMD EPYC, Intel Xeon).", "a search for single sites' forms with the learned potential PET-MAD-S 1.6, which only proposes structures, 2 runs (95 atoms): 555 to 1,180 s each on 4 vCPUs (AMD EPYC).", "a search for single sites' forms with the learned potential PET-OMat-S 1.0, which only proposes structures, 2 runs (95 atoms): 402 to 789 s each on 4 vCPUs (AMD EPYC, Intel Xeon).", "a r²SCAN relaxation in VASP, 2 runs (95 atoms): 585 to 725 s each on 32 vCPUs (AMD EPYC, Intel Xeon).", "a search for the guest's forms at a vacancy with the learned potential PET-OMat-S 1.0, which only proposes structures, 4 runs (96 atoms): 192 to 327 s each on 8 vCPUs (AMD EPYC, Intel Xeon).", "a search for the guest's forms at a vacancy with the learned potential PET-MAD-S 1.6, which only proposes structures, 2 runs (96 atoms): 252 to 276 s each on 8 vCPUs (Intel Xeon)."]}